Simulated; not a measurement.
{"series": "Ni clusters on β-Si₃N₄(10-10) with 4.5 NH₂ and 4.5 NH per nm²", "what_changes": "the number of atoms", "about": "These values are gathered from the members' own records, and the series may have further members that aren't given here. A pair of members is compared in the methods that have both. The methods disagree on it if two put it in opposite orders, each by more than any stated margin, and it's otherwise too close to tell if one is within that margin. Signs are counted likewise. A percentage is null where the mean size is within the margin. Agreement between methods doesn't show that they're right.", "quantities": [{"quantity": "binding of the last atom, against a lone adatom, in eV", "methods_and_checks": ["Slab DFT in our DFT code, on the lowest flat and heaped clusters that a search with learned potentials and DFT found. Each semilocal method relaxed those, and any hybrid's or VASP's values are single points. A positive binding is a gain. One that breaks or much stretches a bond of the slab counts as reacted, and is used only where no other was found, or where most clusters react. A cluster is heaped if an atom sits on top of others, or stands over 1.2 Å above one and clearly further from the slab, so an upright one counts. Any other is called flat, and can be tilted, puckered or even three-dimensional. Either may be a saddle. This method missed our own marks against measurements. In r²SCAN+rVV10, dimers' binding on metals had a median error of 47% (0.09 eV; always guessing the measured median gives 34%), too strong in 6 of 14, with the right sign in 10 of 11 changes over 0.1 eV. Lone atoms' binding, nearly all on metals, had a median error of 26% (0.53 eV; always guessing the measured median gives 15%), too strong in 21 of 26, with the right sign in 48 of 62 changes over 0.1 eV. Whether the flat cluster of six is the lower gave the observed wetting in 50 of 59 pairs, and wrongly said 'wets' in 9 and 'does not wet' in 0, while guessing that metals alone are wetted gets 50. No nitride, silica or passivated face was among these. The search can miss a form's lowest cluster, and the slab, its mesh or a sheet's cell can be too small. A search of twice the effort from another seed, on 25 random pairs whose surface mostly stays intact, ended over 0.1 eV lower for 8 of 129 structures and as much higher for 1 (by at most 1.2 eV, or 11% of that one's binding against free atoms). It found 6 forms that the first hadn't, and missed 3. With a denser mesh (and a metal one layer thicker) or a wider sheet, the binding per atom of 12 clusters of four against free atoms moved by at most 0.09 eV (2%). Heaped less flat moved by at most 0.11 eV (10% of its mean size), but for one case whose new search missed the lowest heap, by 2.0 eV."], "members": [{"member": "2 atoms", "note": "A reacted structure lies 0.9 eV lower in r²SCAN+rVV10. Its own record lists doubts.", "r²SCAN+rVV10": 1.44, "PBEsol": 0.42, "rev-vdW-DF2": 0.86, "HSE06+D3(BJ)": 1.87}, {"member": "3 atoms", "note": "Its flat form's atoms differ in height by 1.1 Å, so that form isn't a level layer. Its own record lists doubts.", "r²SCAN+rVV10": 1.78, "PBEsol": 1.78, "rev-vdW-DF2": 1.67}, {"member": "4 atoms", "note": "Its own record lists doubts.", "r²SCAN+rVV10": 1.72, "PBEsol": 0.94, "rev-vdW-DF2": 1.39}, {"member": "5 atoms", "note": "Its flat form's atoms differ in height by 1.0 Å, so that form isn't a level layer. Its heaped form reaches 1.1 Å deeper than the flat one, into the surface or a hollow of it, and so isn't a mound on top. A reacted structure lies 0.9 eV lower in r²SCAN+rVV10. Its own record lists doubts.", "r²SCAN+rVV10": 2.0, "PBEsol": 1.86, "rev-vdW-DF2": 1.92}, {"member": "6 atoms", "note": "Its flat form's atoms differ in height by 1.0 Å, so that form isn't a level layer. Its own record lists doubts.", "r²SCAN+rVV10": 1.63, "PBEsol": 0.94, "rev-vdW-DF2": 1.09}], "agreement": {"margin": 0.05, "all methods": {"on_each_member's_sign": {"agree": 5, "disagree": 0}, "on_each_pair's_order": {"agree": 9, "disagree": 0, "too_close_to_tell": 1}}, "PBEsol against r²SCAN+rVV10": {"on_each_member's_sign": {"agree": 5, "disagree": 0}, "on_each_pair's_order": {"agree": 9, "disagree": 0, "too_close_to_tell": 1}, "mean_difference": -0.526, "mean_absolute_difference_as_percent_of_the_mean_size": 30.7, "mean_absolute_difference_in_changes_between_members_as_percent_of_their_mean_size": 211.0}, "rev-vdW-DF2 against r²SCAN+rVV10": {"on_each_member's_sign": {"agree": 5, "disagree": 0}, "on_each_pair's_order": {"agree": 10, "disagree": 0}, "mean_difference": -0.328, "mean_absolute_difference_as_percent_of_the_mean_size": 19.1, "mean_absolute_difference_in_changes_between_members_as_percent_of_their_mean_size": 112.6}}}, {"quantity": "energy per atom over the bulk metal, in eV", "methods_and_checks": ["Slab DFT in our DFT code, on the lowest flat and heaped clusters that a search with learned potentials and DFT found. Each semilocal method relaxed those, and any hybrid's or VASP's values are single points. A positive binding is a gain. One that breaks or much stretches a bond of the slab counts as reacted, and is used only where no other was found, or where most clusters react. A cluster is heaped if an atom sits on top of others, or stands over 1.2 Å above one and clearly further from the slab, so an upright one counts. Any other is called flat, and can be tilted, puckered or even three-dimensional. Either may be a saddle. This method missed our own marks against measurements. In r²SCAN+rVV10, dimers' binding on metals had a median error of 47% (0.09 eV; always guessing the measured median gives 34%), too strong in 6 of 14, with the right sign in 10 of 11 changes over 0.1 eV. Lone atoms' binding, nearly all on metals, had a median error of 26% (0.53 eV; always guessing the measured median gives 15%), too strong in 21 of 26, with the right sign in 48 of 62 changes over 0.1 eV. Whether the flat cluster of six is the lower gave the observed wetting in 50 of 59 pairs, and wrongly said 'wets' in 9 and 'does not wet' in 0, while guessing that metals alone are wetted gets 50. No nitride, silica or passivated face was among these. The search can miss a form's lowest cluster, and the slab, its mesh or a sheet's cell can be too small. A search of twice the effort from another seed, on 25 random pairs whose surface mostly stays intact, ended over 0.1 eV lower for 8 of 129 structures and as much higher for 1 (by at most 1.2 eV, or 11% of that one's binding against free atoms). It found 6 forms that the first hadn't, and missed 3. With a denser mesh (and a metal one layer thicker) or a wider sheet, the binding per atom of 12 clusters of four against free atoms moved by at most 0.09 eV (2%). Heaped less flat moved by at most 0.11 eV (10% of its mean size), but for one case whose new search missed the lowest heap, by 2.0 eV."], "members": [{"member": "2 atoms", "note": "A reacted structure lies 0.9 eV lower in r²SCAN+rVV10. Its own record lists doubts.", "r²SCAN+rVV10": 2.51, "PBEsol": 2.66, "rev-vdW-DF2": 2.46}, {"member": "3 atoms", "note": "Its flat form's atoms differ in height by 1.1 Å, so that form isn't a level layer. Its own record lists doubts.", "r²SCAN+rVV10": 2.16, "PBEsol": 2.14, "rev-vdW-DF2": 2.05}, {"member": "4 atoms", "note": "Its own record lists doubts.", "r²SCAN+rVV10": 2.0, "PBEsol": 2.09, "rev-vdW-DF2": 1.91}, {"member": "5 atoms", "note": "Its flat form's atoms differ in height by 1.0 Å, so that form isn't a level layer. Its heaped form reaches 1.1 Å deeper than the flat one, into the surface or a hollow of it, and so isn't a mound on top. A reacted structure lies 0.9 eV lower in r²SCAN+rVV10. Its own record lists doubts.", "r²SCAN+rVV10": 1.85, "PBEsol": 1.87, "rev-vdW-DF2": 1.72}, {"member": "6 atoms", "note": "Its flat form's atoms differ in height by 1.0 Å, so that form isn't a level layer. Its own record lists doubts.", "r²SCAN+rVV10": 1.8, "PBEsol": 1.88, "rev-vdW-DF2": 1.74}], "agreement": {"margin": 0.04, "all methods": {"on_each_member's_sign": {"agree": 5, "disagree": 0}, "on_each_pair's_order": {"agree": 9, "disagree": 0, "too_close_to_tell": 1}}, "PBEsol against r²SCAN+rVV10": {"on_each_member's_sign": {"agree": 5, "disagree": 0}, "on_each_pair's_order": {"agree": 9, "disagree": 0, "too_close_to_tell": 1}, "mean_difference": 0.064, "mean_absolute_difference_as_percent_of_the_mean_size": 3.5, "mean_absolute_difference_in_changes_between_members_as_percent_of_their_mean_size": 23.7}, "rev-vdW-DF2 against r²SCAN+rVV10": {"on_each_member's_sign": {"agree": 5, "disagree": 0}, "on_each_pair's_order": {"agree": 9, "disagree": 0, "too_close_to_tell": 1}, "mean_difference": -0.088, "mean_absolute_difference_as_percent_of_the_mean_size": 4.3, "mean_absolute_difference_in_changes_between_members_as_percent_of_their_mean_size": 12.1}}}, {"quantity": "heaped less flat, for the whole cluster (positive if flat is lower), in eV", "methods_and_checks": ["Slab DFT in our DFT code, on the lowest flat and heaped clusters that a search with learned potentials and DFT found. Each semilocal method relaxed those, and any hybrid's or VASP's values are single points. A positive binding is a gain. One that breaks or much stretches a bond of the slab counts as reacted, and is used only where no other was found, or where most clusters react. A cluster is heaped if an atom sits on top of others, or stands over 1.2 Å above one and clearly further from the slab, so an upright one counts. Any other is called flat, and can be tilted, puckered or even three-dimensional. Either may be a saddle. This method missed our own marks against measurements. In r²SCAN+rVV10, dimers' binding on metals had a median error of 47% (0.09 eV; always guessing the measured median gives 34%), too strong in 6 of 14, with the right sign in 10 of 11 changes over 0.1 eV. Lone atoms' binding, nearly all on metals, had a median error of 26% (0.53 eV; always guessing the measured median gives 15%), too strong in 21 of 26, with the right sign in 48 of 62 changes over 0.1 eV. Whether the flat cluster of six is the lower gave the observed wetting in 50 of 59 pairs, and wrongly said 'wets' in 9 and 'does not wet' in 0, while guessing that metals alone are wetted gets 50. No nitride, silica or passivated face was among these. The search can miss a form's lowest cluster, and the slab, its mesh or a sheet's cell can be too small. A search of twice the effort from another seed, on 25 random pairs whose surface mostly stays intact, ended over 0.1 eV lower for 8 of 129 structures and as much higher for 1 (by at most 1.2 eV, or 11% of that one's binding against free atoms). It found 6 forms that the first hadn't, and missed 3. With a denser mesh (and a metal one layer thicker) or a wider sheet, the binding per atom of 12 clusters of four against free atoms moved by at most 0.09 eV (2%). Heaped less flat moved by at most 0.11 eV (10% of its mean size), but for one case whose new search missed the lowest heap, by 2.0 eV."], "members": [{"member": "3 atoms", "note": "Its flat form's atoms differ in height by 1.1 Å, so that form isn't a level layer. Its own record lists doubts.", "r²SCAN+rVV10": 0.16, "PBEsol": 0.34, "rev-vdW-DF2": -0.04}, {"member": "5 atoms", "note": "Its flat form's atoms differ in height by 1.0 Å, so that form isn't a level layer. Its heaped form reaches 1.1 Å deeper than the flat one, into the surface or a hollow of it, and so isn't a mound on top. A reacted structure lies 0.9 eV lower in r²SCAN+rVV10. Its own record lists doubts.", "r²SCAN+rVV10": -1.02, "PBEsol": -1.19, "rev-vdW-DF2": -0.99}, {"member": "6 atoms", "note": "Its flat form's atoms differ in height by 1.0 Å, so that form isn't a level layer. Its own record lists doubts.", "r²SCAN+rVV10": -1.09, "PBEsol": -0.8, "rev-vdW-DF2": -0.55, "HSE06+D3(BJ)": -0.55}], "agreement": {"margin": 0.05, "all methods": {"on_each_member's_sign": {"agree": 2, "disagree": 0, "too_close_to_tell": 1}, "on_each_pair's_order": {"agree": 2, "disagree": 1}}, "PBEsol against r²SCAN+rVV10": {"on_each_member's_sign": {"agree": 3, "disagree": 0}, "on_each_pair's_order": {"agree": 2, "disagree": 1}, "mean_difference": 0.1, "mean_absolute_difference_as_percent_of_the_mean_size": 28.2, "mean_absolute_difference_in_changes_between_members_as_percent_of_their_mean_size": 36.8}, "rev-vdW-DF2 against r²SCAN+rVV10": {"on_each_member's_sign": {"agree": 2, "disagree": 0, "too_close_to_tell": 1}, "on_each_pair's_order": {"agree": 2, "disagree": 1}, "mean_difference": 0.123, "mean_absolute_difference_as_percent_of_the_mean_size": 33.9, "mean_absolute_difference_in_changes_between_members_as_percent_of_their_mean_size": 59.2}}}]}